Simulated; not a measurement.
{"series": "A free film of wurtzite (P6₃mc) ZnO with (0001) faces, 6 layers of cations thick, in a 2×2 cell, at its crystal's own lattice, with n × (F⁻ added on the polarisation's positive face and H⁺ added on its negative one) in the cell", "what_changes": "the number n", "about": "These values are gathered from the members' own records, and the series may have further members that aren't given here. A pair of members is compared in the methods that have both. The methods disagree on it if two put it in opposite orders, each by more than any stated margin, and it's otherwise too close to tell if one is within that margin. Signs are counted likewise. A percentage is null where the mean size is within the margin. Agreement between methods doesn't show that they're right.", "quantities": [{"quantity": "the film's energy over the compound's usual crystal, against free HF at 0 K, in meV per cation", "methods_and_checks": ["Single points, in VASP unless another code is named, on r²SCAN+rVV10 structures that the learned potential PET-MAD searched, at 0 K with static nuclei. One-shot HSE06 is HSE06's energy and levels on r²SCAN+rVV10's orbitals, without self-consistency. It hasn't been checked against measurements. A search with twice the effort, from another seed, found a lower form, by over 0.02 J/m², in 3 of 34 films with an ending or moved ions that keep their phase. The largest gain was 0.09 J/m², or 8% of their mean surface energy. The records give the forms so found, but a film with no such start may have missed as much."], "members": [{"member": "n = 1", "note": "Its faces have over 11 μC/cm² of uncancelled charge. The gap of the film is closed in r²SCAN+rVV10, so electrons may have moved between its faces or into empty states. Its k-mesh is then too coarse, so its energies and the vacuum's step are unsure, and no band edge is given. The bare film that its change counts from is only metastable, 0.14 J/m² over one that has left the phase, in r²SCAN+rVV10.", "r²SCAN+rVV10": 206.6, "r²SCAN": 180.2, "PBEsol": 162.9, "LDA": 165.9}, {"member": "n = 2", "note": "The bare film that its change counts from is only metastable, 0.14 J/m² over one that has left the phase, in r²SCAN+rVV10.", "r²SCAN+rVV10": 85.6, "r²SCAN": 59.6, "PBEsol": 61.1, "LDA": 69.6, "one-shot HSE06": 50.4}, {"member": "n = 3", "note": "Its faces have over 11 μC/cm² of uncancelled charge. The gap of the film is closed in r²SCAN+rVV10, so electrons may have moved between its faces or into empty states. Its k-mesh is then too coarse, so its energies and the vacuum's step are unsure, and no band edge is given. The bare film that its change counts from is only metastable, 0.14 J/m² over one that has left the phase, in r²SCAN+rVV10.", "r²SCAN+rVV10": 131.1, "r²SCAN": 109.4, "PBEsol": 108.0, "LDA": 113.4}, {"member": "n = 4", "note": "Its faces have over 11 μC/cm² of uncancelled charge. The relaxation of the film didn't fully settle, and a force of 0.02 eV/Å is left. The gap of the film is closed in r²SCAN+rVV10, so electrons may have moved between its faces or into empty states. Its k-mesh is then too coarse, so its energies and the vacuum's step are unsure, and no band edge is given. A triplet of the film lies 0.18 eV lower in r²SCAN+rVV10. The values are those without spin. The bare film that its change counts from is only metastable, 0.14 J/m² over one that has left the phase, in r²SCAN+rVV10. Some of its molecules are on no cation, and its levels depend on how those are turned, so they aren't compared.", "r²SCAN+rVV10": 191.0, "r²SCAN": 172.8, "PBEsol": 168.0, "LDA": 169.5}], "agreement": {"margin": 3.0, "all methods": {"on_each_member's_sign": {"agree": 4, "disagree": 0}, "on_each_pair's_order": {"agree": 5, "disagree": 1}}, "r²SCAN against r²SCAN+rVV10": {"on_each_member's_sign": {"agree": 4, "disagree": 0}, "on_each_pair's_order": {"agree": 6, "disagree": 0}, "mean_difference": -23.1, "mean_absolute_difference_as_percent_of_the_mean_size": 15.0, "mean_absolute_difference_in_changes_between_members_as_percent_of_their_mean_size": 6.8}, "PBEsol against r²SCAN+rVV10": {"on_each_member's_sign": {"agree": 4, "disagree": 0}, "on_each_pair's_order": {"agree": 5, "disagree": 1}, "mean_difference": -28.6, "mean_absolute_difference_as_percent_of_the_mean_size": 18.6, "mean_absolute_difference_in_changes_between_members_as_percent_of_their_mean_size": 15.0}, "LDA against r²SCAN+rVV10": {"on_each_member's_sign": {"agree": 4, "disagree": 0}, "on_each_pair's_order": {"agree": 5, "disagree": 1}, "mean_difference": -24.0, "mean_absolute_difference_as_percent_of_the_mean_size": 15.6, "mean_absolute_difference_in_changes_between_members_as_percent_of_their_mean_size": 18.4}}}, {"quantity": "the energy of the change from the bare film, against free HF at 0 K, in eV for each pair of charges", "methods_and_checks": ["Single points, in VASP unless another code is named, on r²SCAN+rVV10 structures that the learned potential PET-MAD searched, at 0 K with static nuclei. One-shot HSE06 is HSE06's energy and levels on r²SCAN+rVV10's orbitals, without self-consistency. It hasn't been checked against measurements. A search with twice the effort, from another seed, found a lower form, by over 0.02 J/m², in 3 of 34 films with an ending or moved ions that keep their phase. The largest gain was 0.09 J/m², or 8% of their mean surface energy. The records give the forms so found, but a film with no such start may have missed as much."], "members": [{"member": "n = 1", "note": "Its faces have over 11 μC/cm² of uncancelled charge. The gap of the film is closed in r²SCAN+rVV10, so electrons may have moved between its faces or into empty states. Its k-mesh is then too coarse, so its energies and the vacuum's step are unsure, and no band edge is given. The bare film that its change counts from is only metastable, 0.14 J/m² over one that has left the phase, in r²SCAN+rVV10.", "r²SCAN+rVV10": -4.03, "r²SCAN": -4.03, "PBEsol": -3.565, "LDA": -3.522}, {"member": "n = 2", "note": "The bare film that its change counts from is only metastable, 0.14 J/m² over one that has left the phase, in r²SCAN+rVV10.", "r²SCAN+rVV10": -3.467, "r²SCAN": -3.462, "PBEsol": -3.004, "LDA": -2.917}, {"member": "n = 3", "note": "Its faces have over 11 μC/cm² of uncancelled charge. The gap of the film is closed in r²SCAN+rVV10, so electrons may have moved between its faces or into empty states. Its k-mesh is then too coarse, so its energies and the vacuum's step are unsure, and no band edge is given. The bare film that its change counts from is only metastable, 0.14 J/m² over one that has left the phase, in r²SCAN+rVV10.", "r²SCAN+rVV10": -1.948, "r²SCAN": -1.909, "PBEsol": -1.627, "LDA": -1.594}, {"member": "n = 4", "note": "Its faces have over 11 μC/cm² of uncancelled charge. The relaxation of the film didn't fully settle, and a force of 0.02 eV/Å is left. The gap of the film is closed in r²SCAN+rVV10, so electrons may have moved between its faces or into empty states. Its k-mesh is then too coarse, so its energies and the vacuum's step are unsure, and no band edge is given. A triplet of the film lies 0.18 eV lower in r²SCAN+rVV10. The values are those without spin. The bare film that its change counts from is only metastable, 0.14 J/m² over one that has left the phase, in r²SCAN+rVV10. Some of its molecules are on no cation, and its levels depend on how those are turned, so they aren't compared.", "r²SCAN+rVV10": -1.102, "r²SCAN": -1.052, "PBEsol": -0.86, "LDA": -0.859}], "agreement": {"margin": 0.03, "all methods": {"on_each_member's_sign": {"agree": 4, "disagree": 0}, "on_each_pair's_order": {"agree": 6, "disagree": 0}}, "r²SCAN against r²SCAN+rVV10": {"on_each_member's_sign": {"agree": 4, "disagree": 0}, "on_each_pair's_order": {"agree": 6, "disagree": 0}, "mean_difference": 0.0235, "mean_absolute_difference_as_percent_of_the_mean_size": 0.9, "mean_absolute_difference_in_changes_between_members_as_percent_of_their_mean_size": 1.8}, "PBEsol against r²SCAN+rVV10": {"on_each_member's_sign": {"agree": 4, "disagree": 0}, "on_each_pair's_order": {"agree": 6, "disagree": 0}, "mean_difference": 0.373, "mean_absolute_difference_as_percent_of_the_mean_size": 14.1, "mean_absolute_difference_in_changes_between_members_as_percent_of_their_mean_size": 7.9}, "LDA against r²SCAN+rVV10": {"on_each_member's_sign": {"agree": 4, "disagree": 0}, "on_each_pair's_order": {"agree": 6, "disagree": 0}, "mean_difference": 0.414, "mean_absolute_difference_as_percent_of_the_mean_size": 15.7, "mean_absolute_difference_in_changes_between_members_as_percent_of_their_mean_size": 10.4}}}, {"quantity": "the vacuum's level beside the polarisation's negative face, over that beside its positive one, in eV", "methods_and_checks": ["Single points, in VASP unless another code is named, on r²SCAN+rVV10 structures that the learned potential PET-MAD searched, at 0 K with static nuclei. One-shot HSE06 is HSE06's energy and levels on r²SCAN+rVV10's orbitals, without self-consistency. It hasn't been checked against measurements. A search with twice the effort, from another seed, found a lower form, by over 0.02 J/m², in 3 of 34 films with an ending or moved ions that keep their phase. The largest gain was 0.09 J/m², or 8% of their mean surface energy. The records give the forms so found, but a film with no such start may have missed as much. With hydrogen on the faces, the levels depend on which of several nearly tied arrangements is lowest. In 33 of our first 94 watered films with several forms, those within 0.1 eV of each other differed by over 0.5 eV in the vacuum's step, and by up to 1.9 eV, or 30% of an ionisation energy."], "members": [{"member": "n = 1", "note": "Its faces have over 11 μC/cm² of uncancelled charge. The gap of the film is closed in r²SCAN+rVV10, so electrons may have moved between its faces or into empty states. Its k-mesh is then too coarse, so its energies and the vacuum's step are unsure, and no band edge is given. The bare film that its change counts from is only metastable, 0.14 J/m² over one that has left the phase, in r²SCAN+rVV10.", "r²SCAN+rVV10": 2.43, "r²SCAN": 2.48, "PBEsol": 2.05, "LDA": 2.05}, {"member": "n = 2", "note": "The bare film that its change counts from is only metastable, 0.14 J/m² over one that has left the phase, in r²SCAN+rVV10.", "r²SCAN+rVV10": -2.09, "r²SCAN": -2.1, "PBEsol": -2.14, "LDA": -2.19}, {"member": "n = 3", "note": "Its faces have over 11 μC/cm² of uncancelled charge. The gap of the film is closed in r²SCAN+rVV10, so electrons may have moved between its faces or into empty states. Its k-mesh is then too coarse, so its energies and the vacuum's step are unsure, and no band edge is given. The bare film that its change counts from is only metastable, 0.14 J/m² over one that has left the phase, in r²SCAN+rVV10.", "r²SCAN+rVV10": -5.78, "r²SCAN": -5.94, "PBEsol": -5.55, "LDA": -5.57}], "agreement": {"margin": 0.05, "all methods": {"on_each_member's_sign": {"agree": 3, "disagree": 0}, "on_each_pair's_order": {"agree": 3, "disagree": 0}}, "r²SCAN against r²SCAN+rVV10": {"on_each_member's_sign": {"agree": 3, "disagree": 0}, "on_each_pair's_order": {"agree": 3, "disagree": 0}, "mean_difference": -0.04, "mean_absolute_difference_as_percent_of_the_mean_size": 2.1, "mean_absolute_difference_in_changes_between_members_as_percent_of_their_mean_size": 2.6}, "PBEsol against r²SCAN+rVV10": {"on_each_member's_sign": {"agree": 3, "disagree": 0}, "on_each_pair's_order": {"agree": 3, "disagree": 0}, "mean_difference": -0.0667, "mean_absolute_difference_as_percent_of_the_mean_size": 6.4, "mean_absolute_difference_in_changes_between_members_as_percent_of_their_mean_size": 7.4}, "LDA against r²SCAN+rVV10": {"on_each_member's_sign": {"agree": 3, "disagree": 0}, "on_each_pair's_order": {"agree": 3, "disagree": 0}, "mean_difference": -0.09, "mean_absolute_difference_as_percent_of_the_mean_size": 6.7, "mean_absolute_difference_in_changes_between_members_as_percent_of_their_mean_size": 7.2}}}, {"quantity": "the polar shift in the film's middle, as a percentage of the crystal's", "methods_and_checks": ["Single points, in VASP unless another code is named, on r²SCAN+rVV10 structures that the learned potential PET-MAD searched, at 0 K with static nuclei. One-shot HSE06 is HSE06's energy and levels on r²SCAN+rVV10's orbitals, without self-consistency. It hasn't been checked against measurements. A search with twice the effort, from another seed, found a lower form, by over 0.02 J/m², in 3 of 34 films with an ending or moved ions that keep their phase. The largest gain was 0.09 J/m², or 8% of their mean surface energy. The records give the forms so found, but a film with no such start may have missed as much. With hydrogen on the faces, the levels depend on which of several nearly tied arrangements is lowest. In 33 of our first 94 watered films with several forms, those within 0.1 eV of each other differed by over 0.5 eV in the vacuum's step, and by up to 1.9 eV, or 30% of an ionisation energy."], "members": [{"member": "n = 1", "note": "Its faces have over 11 μC/cm² of uncancelled charge. The gap of the film is closed in r²SCAN+rVV10, so electrons may have moved between its faces or into empty states. Its k-mesh is then too coarse, so its energies and the vacuum's step are unsure, and no band edge is given. The bare film that its change counts from is only metastable, 0.14 J/m² over one that has left the phase, in r²SCAN+rVV10.", "r²SCAN+rVV10": 74.0}, {"member": "n = 2", "note": "The bare film that its change counts from is only metastable, 0.14 J/m² over one that has left the phase, in r²SCAN+rVV10.", "r²SCAN+rVV10": 103.0}, {"member": "n = 3", "note": "Its faces have over 11 μC/cm² of uncancelled charge. The gap of the film is closed in r²SCAN+rVV10, so electrons may have moved between its faces or into empty states. Its k-mesh is then too coarse, so its energies and the vacuum's step are unsure, and no band edge is given. The bare film that its change counts from is only metastable, 0.14 J/m² over one that has left the phase, in r²SCAN+rVV10.", "r²SCAN+rVV10": 117.0}, {"member": "n = 4", "note": "Its faces have over 11 μC/cm² of uncancelled charge. The relaxation of the film didn't fully settle, and a force of 0.02 eV/Å is left. The gap of the film is closed in r²SCAN+rVV10, so electrons may have moved between its faces or into empty states. Its k-mesh is then too coarse, so its energies and the vacuum's step are unsure, and no band edge is given. A triplet of the film lies 0.18 eV lower in r²SCAN+rVV10. The values are those without spin. The bare film that its change counts from is only metastable, 0.14 J/m² over one that has left the phase, in r²SCAN+rVV10. Some of its molecules are on no cation, and its levels depend on how those are turned, so they aren't compared.", "r²SCAN+rVV10": 104.0}]}]}